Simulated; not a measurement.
{"material": "Ia-3d Y₃Al₅O₁₂(110) on R-3m CuAlO₂(01-12)", "family": "junctions of semiconductors and insulators", "design": {"substrate": "CuAlO2", "film": "Y3Al5O12", "fit": 1}, "method": "One abrupt interface between two stoichiometric slabs in vacuum, at 0 K, with the film strained to the substrate. Indices are on the axes of each space group's standard setting. Each crystal was relaxed beforehand in r²SCAN+rVV10 in VASP. The learned potential PET-MAD ranked its faces and endings, and with D3 chose the arrangement, and but for magnetic metals and some other magnets set the film's thinning and inner displacements and each slab's far face, which DFT holds as they are. r²SCAN+rVV10 in our DFT code (PAW, 480 eV, dipole correction) relaxed up to 6 Å on each side of the interface, and the same atoms of each slab alone, for up to three pairs of endings. The values are those of the pair with the highest work of separation less the cost of its two cuts, which is the potential's less what the bare slabs gain in DFT. That pair's bare film is then compared, by its shape, with a table, made once beforehand, of the substrates that this library's calculations relaxed for the same cut of its face. Here the most like of them lies clearly above the lowest in a cell that tiles this one, of those with no more paired anions. So the film is also started from that lowest slab, strained to fit, and relaxed and run in the same way as the search's. It ends 0.25 J/m² lower, so the work of separation, the film's bare levels and the dipole are that film's. The field that carries the film's band edges to the interface in the joined cell is still fitted with the search's own film. Band edges are those of the unstrained bulk crystals in HSE06, plus any spin–orbit shift, lined up by the atoms' potentials in each slab's middle, and followed to the interface along any field there. The spin–orbit shifts of CuAlO₂ and Y₃Al₅O₁₂ are from r²SCAN in VASP.", "check_against_measurements": {"summary": "The valence offsets were compared with published measurements on 103 pairs, whatever face was measured, and the conduction offsets on 40, many of them derived from measured gaps. They were 0.91 and 0.93 eV off (root mean square). Half of the valence offsets were within 0.38 eV, but 19 missed by over 1 eV, and the worst by 3.9 eV. Sorted afterwards, those with a face that is said to be made neutral by a partly filled plane, or with a warning of a field, did no better than predicting no change, and those with a gap of over 6 eV were about 1.2 eV off. The work and the dipole are unchecked. About a fifth of the library was added after this comparison: most of its magnets, ordered alloys and semimetals, every crystal of over 24 atoms, and those with Pr, Nd or a noble gas.", "properties": {"valence offset": {"bar": "missed, with a mean error in a change of 0.92 eV, against a bar of 0.35 and 1.76 for predicting no change", "least_change_taken_as_resolved": "0.95 eV"}, "conduction offset": {"bar": "missed, with a mean error in a change of 0.70 eV, against a bar of 0.35 and 1.42 for predicting no change", "least_change_taken_as_resolved": "0.95 eV"}}}, "known_limit": "Our DFT code often warns that a k-mesh, which is shifted off Γ, lacks the crystal's symmetry. For 107 bulk crystals with that warning, the HSE06 gaps were within 0.1 eV of VASP's. Its effect on the slabs is untested.", "warnings": ["Only those faces of Y₃Al₅O₁₂ that have small cells were tried, so it may have one of lower energy.", "Nothing tests how far the two crystals would react in time, or whether this interface could be grown. Other faces, endings or oxygen contents can give very different values."], "caution": "Some of these results are doubtful; see the notes after them.", "substrate": {"formula": "CuAlO2", "space_group": "R-3m", "lattice_lengths_A": [2.834, 2.834, 16.945], "face": "(01-12)", "cells_in_the_ending": 1, "outer_planes_before_relaxing": "O, CuAl at 0.5 Å, O at 1.0 Å, O at 2.4 Å", "on_the_relaxed_bare_face": "each element's outermost atom lies at a depth of 0.0 Å for O, 0.5 Å for Cu and 0.6 Å for Al", "hse06_gap_eV": 3.49, "r2scan_rvv10_gap_without_spin_orbit_coupling_eV": 2.24, "spin_orbit_coupling_included": true, "bare_ionisation_energy_eV": 5.93, "bare_electron_affinity_eV": 2.43}, "film": {"formula": "Y3Al5O12", "space_group": "Ia-3d", "lattice_lengths_A": [11.98, 11.98, 11.98], "face": "(110)", "cells_in_the_ending": 1, "outer_planes_before_relaxing": "O, YAl at 0.4 Å, O₃ at 1.0 Å, Y₂Al₂O₄ at 1.6 Å (the cut goes through a plane of O₄, and leaves it partly filled, with O)", "on_the_relaxed_bare_face": "each element's outermost atom lies at a depth of 0.0 Å for O, 0.6 Å for Y and 0.7 Å for Al", "note": "The lattice lengths are the unstrained crystal's, and the bare levels the strained film's.", "hse06_gap_eV": 6.25, "r2scan_rvv10_gap_without_spin_orbit_coupling_eV": 5.06, "spin_orbit_coupling_included": true, "bare_ionisation_energy_eV": 7.42, "bare_electron_affinity_eV": 1.17}, "fit": "1 cell of Y₃Al₅O₁₂(110) on 6 of CuAlO₂(01-12), with [1-11] along [6-2-4-1], in 100.0 Å² and 392 atoms; the film is strained by +0.4% and −1.8% in the plane and +0.6% along its normal", "values": {"valence_offset_eV": -2.08, "conduction_offset_eV": 0.68, "work_of_separation_J_per_m2": 1.31, "shortest_distance_across_A": 1.79, "interface_dipole_eV": -0.59, "alignment": "straddling (type I), with the lower conduction edge in CuAlO₂ and the higher valence edge in CuAlO₂"}, "standard_errors": {}, "definitions": {"valence_offset_eV": "The film's valence edge less the substrate's.", "conduction_offset_eV": "The film's conduction edge less the substrate's.", "work_of_separation_J_per_m2": "The energy to part the interface into two relaxed slabs, with the film still strained.", "shortest_distance_across_A": "The shortest distance between an atom of the substrate and one of the film.", "interface_dipole_eV": "How far joining raises the film's levels against the substrate's, from where a common vacuum level puts them."}, "search": ["the learned potential PET-MAD, with D3's dispersion, relaxed 32 placings, and has a work of separation of 1.48 J/m² for this one, against its own bare slabs", "CuAlO₂ ends, before relaxing and in one cell of its face, in O, CuAl at 0.5 Å, O at 1.0 Å, O at 2.4 Å", "Y₃Al₅O₁₂ ends, before relaxing and in one cell of its face, in O, YAl at 0.4 Å, O₃ at 1.0 Å, Y₂Al₂O₄ at 1.6 Å (the cut goes through a plane of O₄, and leaves it partly filled, with O)"], "other_endings": [], "bonding": "shortest distance across 1.79 Å (O–Al, the film's atom first); contacts within 1.17 times their covalent radii and 0.7 Å of both atoms' shortest: O–Al 4.0 per nm² at 1.79–1.90 Å, Al–O 3.0 per nm² at 1.80–1.87 Å, O–Cu 1.0 per nm² at 1.95 Å, Y–O 4.0 per nm² at 2.49–2.76 Å, Y–Cu 3.0 per nm² at 2.62–3.17 Å", "structure": {"cell_A": [[8.503, 5.881, 0.0], [-8.503, 5.881, 0.0], [0.0, 0.0, 53.76]], "symbols": "O Cu Al O O Cu Al O O Cu Al O O Cu Al O O Cu Al O O Cu Al O O Cu Al O O Cu Al O O Cu Al O O Cu Al O O Cu Al O O Cu Al O O Cu Al O O Cu Al O O Cu Al O O Cu Al O O Cu Al O O Cu Al O O Cu Al O O Cu Al O O Cu Al O O Cu Al O O Cu Al O O Cu Al O O Cu Al O O Cu Al O O Cu Al O O Cu Al O O Cu Al O O Cu Al O O Cu Al O O Cu Al O O Cu Al O O Cu Al O O Cu Al O O Cu Al O O Cu Al O O Cu Al O O Cu Al O O Cu Al O O Cu Al O O Cu Al O O Cu Al O O Cu Al O O Cu Al O O Cu Al O O Cu Al O O Cu Al O O Y Al O O O Y Y Al Al O O O O O O O O Al Al Al Al O O O O O O O O Y Y Al Al O O O O Y Y Al Al O O O O Y Y Al Al O O O O O O O O Al Al Al Al O O O O O O O O Y Y Al Al O O O O Y Y Al Al O O O O Y Y Al Al O O O O O O O O Al Al Al Al O O O O O O O O Y Y Al Al O O O O Y Y Al Al O O O O Y Y Al Al O O O O O O O O Al Al Al Al O O O O O O O O Y Y Al Al O O O O Y Y Al Al O O O O Y Y Al Al O O O O O O O O Al Al Al Al O O O O O O O O Y Y Al Al O O O Y Al O", "substrate_atoms": 192, "positions_from_the_learned_potential_A": [[-4.25, 8.7, 6.92], [-4.25, 6.91, 7.41], [2.83, 3.79, 7.48], [4.25, 5.09, 7.83], [2.83, 3.54, 9.32], [-5.67, 7.63, 9.79], [4.25, 4.71, 9.76], [2.83, 5.85, 10.27], [4.25, 4.25, 11.61], [-4.25, 8.35, 12.12], [2.83, 5.41, 12.12], [-4.25, 6.56, 12.64], [2.83, 4.94, 13.96], [2.83, 3.15, 14.48], [-4.25, 6.09, 14.48], [-5.67, 7.24, 15.0], [4.25, 5.62, 16.32], [4.25, 3.83, 16.84], [-5.67, 6.77, 16.84], [-4.25, 7.92, 17.36], [-5.67, 6.3, 18.68], [2.83, 4.51, 19.2], [-4.25, 7.45, 19.2], [2.84, 2.72, 19.7], [-4.24, 7.01, 21.08], [4.18, 5.22, 21.42], [2.9, 2.33, 21.61], [4.29, 3.49, 21.95], [-5.54, 7.79, 23.56], [-5.7, 5.97, 23.95], [-4.19, 8.86, 24.62], [2.92, 4.29, 24.53], [-1.42, 8.7, 6.92], [-1.42, 6.91, 7.41], [-2.83, 9.67, 7.48], [7.08, 5.09, 7.83], [-2.84, 9.42, 9.32], [-2.83, 7.63, 9.79], [-1.42, 10.59, 9.76], [5.67, 5.85, 10.27], [-1.42, 10.14, 11.61], [-1.42, 8.35, 12.12], [5.67, 5.41, 12.12], [-1.42, 6.56, 12.64], [5.67, 4.94, 13.96], [-2.83, 9.03, 14.48], [-1.42, 6.09, 14.48], [-2.83, 7.24, 15.0], [7.09, 5.62, 16.32], [-1.42, 9.71, 16.84], [-2.83, 6.77, 16.84], [-1.42, 7.92, 17.36], [-2.83, 6.3, 18.68], [5.67, 4.51, 19.2], [-1.42, 7.45, 19.2], [-2.82, 8.61, 19.7], [-1.45, 7.0, 21.07], [7.17, 5.2, 21.43], [-2.88, 8.21, 21.58], [-1.42, 9.33, 22.03], [-2.84, 7.83, 23.63], [-2.82, 5.99, 23.91], [-1.48, 9.05, 23.84], [5.72, 4.29, 24.57], [1.42, 2.82, 6.92], [1.42, 1.03, 7.41], [-0.0, 3.79, 7.48], [1.42, 5.09, 7.83], [-0.0, 3.54, 9.32], [0.0, 1.75, 9.79], [1.42, 4.71, 9.76], [-0.0, 5.85, 10.27], [1.42, 4.25, 11.61], [1.42, 2.47, 12.12], [-0.0, 5.41, 12.12], [-7.09, 6.56, 12.64], [0.0, 4.94, 13.96], [-0.0, 3.15, 14.48], [-7.09, 6.09, 14.48], [0.0, 1.36, 15.0], [1.42, 5.62, 16.32], [1.42, 3.83, 16.84], [0.0, 0.89, 16.84], [1.42, 2.04, 17.36], [0.0, 0.42, 18.68], [-0.0, 4.51, 19.2], [1.42, 1.57, 19.2], [0.01, 2.73, 19.71], [1.46, 1.11, 21.05], [1.44, 5.19, 21.55], [0.06, 2.25, 21.56], [1.48, 3.4, 22.06], [0.07, 1.73, 23.4], [0.0, 11.68, 23.92], [1.54, 3.0, 24.0], [0.11, 4.11, 24.13], [1.42, 8.7, 6.92], [1.42, 6.91, 7.41], [-0.0, 9.67, 7.48], [-7.09, 5.09, 7.83], [-0.0, 9.42, 9.32], [0.0, 7.63, 9.79], [1.42, 10.59, 9.76], [-0.0, 11.73, 10.27], [1.42, 10.14, 11.61], [1.42, 8.35, 12.12], [0.0, 11.29, 12.12], [1.42, 6.56, 12.64], [0.0, 10.82, 13.96], [-0.0, 9.03, 14.48], [1.42, 6.09, 14.48], [-0.0, 7.24, 15.0], [-7.09, 5.62, 16.32], [1.42, 9.71, 16.84], [0.0, 6.77, 16.84], [1.42, 7.92, 17.36], [-0.0, 6.3, 18.68], [-0.0, 10.4, 19.2], [1.42, 7.45, 19.2], [-0.0, 8.61, 19.72], [1.41, 6.99, 21.05], [-7.07, 5.23, 21.57], [-0.02, 8.12, 21.56], [1.37, 9.32, 22.06], [-0.05, 7.7, 23.44], [-0.03, 5.87, 23.71], [1.33, 8.9, 23.88], [-0.05, 9.85, 24.55], [4.25, 8.7, 6.92], [4.25, 6.91, 7.41], [2.83, 9.67, 7.48], [-4.25, 5.09, 7.83], [2.83, 9.42, 9.32], [2.84, 7.63, 9.79], [-4.25, 4.71, 9.76], [-5.67, 5.85, 10.27], [-4.25, 4.25, 11.61], [4.25, 8.35, 12.12], [-5.67, 5.41, 12.12], [4.25, 6.56, 12.64], [-5.67, 4.94, 13.96], [2.83, 9.03, 14.48], [4.25, 6.09, 14.48], [2.83, 7.24, 15.0], [-4.25, 5.62, 16.32], [-4.25, 3.83, 16.84], [2.83, 6.77, 16.84], [4.25, 7.92, 17.36], [2.83, 6.3, 18.68], [-5.67, 4.51, 19.2], [4.25, 7.45, 19.2], [2.82, 8.62, 19.71], [4.21, 7.02, 21.02], [-4.28, 5.25, 21.61], [2.81, 8.19, 21.55], [-4.32, 3.47, 22.1], [2.77, 7.78, 23.45], [2.87, 5.95, 23.75], [-4.33, 3.03, 24.0], [-5.96, 4.22, 24.65], [-1.42, 2.82, 6.92], [-1.42, 1.03, 7.41], [-2.83, 3.79, 7.48], [-1.42, 5.09, 7.83], [-2.84, 3.54, 9.32], [5.67, 7.63, 9.79], [-1.42, 4.71, 9.76], [-2.83, 5.85, 10.27], [-1.42, 4.25, 11.61], [-1.42, 2.47, 12.12], [-2.83, 5.41, 12.12], [7.09, 6.56, 12.64], [-2.83, 4.94, 13.96], [-2.83, 3.15, 14.48], [7.09, 6.09, 14.48], [5.67, 7.24, 15.0], [-1.42, 5.62, 16.32], [-1.42, 3.83, 16.84], [5.67, 6.77, 16.84], [-1.42, 2.04, 17.36], [5.67, 6.3, 18.68], [-2.83, 4.51, 19.2], [-1.42, 1.57, 19.2], [-2.85, 2.73, 19.71], [-1.41, 1.11, 21.02], [-1.44, 5.2, 21.55], [-2.87, 2.29, 21.54], [-1.41, 3.38, 22.0], [5.56, 7.64, 23.31], [5.67, 5.72, 23.27], [-1.33, 2.94, 23.79], [-2.83, 4.15, 24.26], [-6.62, 5.48, 46.84], [0.52, 3.54, 46.51], [-7.9, 6.28, 46.09], [-0.91, 1.08, 46.75], [-4.58, 7.42, 46.08], [-2.41, 5.72, 46.16], [-4.65, 5.17, 45.98], [-2.54, 7.85, 45.67], [4.12, 4.88, 45.45], [-2.26, 1.8, 45.77], [4.55, 8.16, 45.85], [5.72, 4.47, 45.77], [0.3, 5.23, 45.4], [1.18, 1.91, 45.34], [2.7, 3.91, 45.53], [-1.3, 3.25, 45.32], [-0.79, 9.1, 44.8], [2.57, 9.59, 44.77], [3.25, 7.99, 44.56], [-1.48, 5.05, 44.71], [2.92, 2.08, 44.67], [-1.47, 10.75, 44.52], [6.47, 6.67, 44.3], [3.63, 6.16, 44.41], [-5.43, 6.22, 43.95], [-1.56, 6.76, 43.89], [-3.05, 4.62, 43.77], [-3.91, 8.43, 43.81], [1.43, 7.38, 43.67], [0.29, 11.44, 44.26], [1.73, 5.07, 43.65], [-0.33, 2.17, 43.5], [-6.58, 4.91, 43.72], [-0.27, 7.94, 43.62], [1.92, 2.73, 43.08], [-0.38, 4.38, 43.05], [6.39, 4.6, 42.83], [3.83, 8.25, 42.84], [-3.5, 6.45, 42.55], [5.08, 6.45, 42.39], [5.03, 3.53, 42.43], [-3.41, 3.53, 42.48], [3.77, 4.65, 42.02], [-2.14, 2.43, 42.01], [-0.31, 8.51, 41.9], [1.84, 10.32, 41.99], [-0.26, 10.81, 41.39], [1.85, 7.91, 41.47], [-0.27, 5.0, 41.42], [1.86, 2.05, 41.46], [0.21, 1.38, 41.43], [1.39, 5.6, 41.39], [-3.89, 4.61, 41.19], [-3.04, 8.3, 41.19], [-1.52, 6.17, 41.06], [-5.41, 6.73, 41.06], [3.61, 6.74, 40.53], [6.46, 6.17, 40.53], [-1.34, 2.04, 40.36], [-5.59, 4.98, 40.36], [2.91, 4.98, 40.36], [-1.34, 7.92, 40.36], [2.21, 3.23, 40.18], [-0.64, 3.8, 40.19], [-1.16, 9.67, 39.66], [2.73, 9.11, 39.66], [-7.29, 5.35, 39.53], [0.36, 7.55, 39.53], [-2.87, 2.64, 39.35], [4.44, 4.39, 39.35], [-2.4, 4.98, 39.3], [-4.53, 7.92, 39.29], [6.1, 4.98, 39.29], [3.98, 7.92, 39.29], [-2.35, 7.33, 38.83], [-4.58, 5.57, 38.83], [2.08, 5.35, 38.66], [-0.51, 1.68, 38.66], [0.79, 9.39, 38.23], [0.78, 3.51, 38.23], [0.79, 6.45, 38.23], [0.78, 0.57, 38.23], [-0.51, 5.35, 37.79], [2.08, 1.68, 37.79], [3.92, 7.33, 37.62], [6.15, 5.58, 37.62], [3.97, 4.98, 37.16], [-2.4, 2.04, 37.16], [-4.53, 4.98, 37.17], [-2.41, 7.92, 37.17], [-4.07, 8.52, 37.11], [-2.87, 4.39, 37.11], [0.36, 11.23, 36.93], [1.21, 7.56, 36.93], [2.73, 9.68, 36.8], [-1.16, 9.11, 36.8], [-0.64, 3.23, 36.27], [2.21, 3.8, 36.27], [2.91, 2.04, 36.1], [7.16, 4.98, 36.1], [2.91, 7.92, 36.1], [-1.34, 4.98, 36.1], [-2.04, 6.74, 35.92], [-4.89, 6.17, 35.92], [3.09, 6.17, 35.4], [6.98, 6.74, 35.4], [5.46, 4.62, 35.27], [4.61, 8.29, 35.27], [1.39, 1.45, 35.09], [0.18, 5.58, 35.09], [-6.65, 4.98, 35.03], [-0.28, 7.92, 35.03], [1.84, 4.98, 35.03], [-0.27, 2.04, 35.03], [1.9, 8.52, 34.57], [-0.33, 10.27, 34.57], [-2.17, 4.62, 34.4], [-4.76, 8.29, 34.4], [5.04, 6.45, 33.97], [-3.47, 6.45, 33.97], [-3.47, 3.51, 33.97], [5.04, 3.51, 33.97], [-4.77, 4.62, 33.53], [-2.17, 8.29, 33.53], [-0.33, 2.63, 33.36], [1.9, 4.39, 33.36], [-0.28, 4.98, 32.9], [1.85, 2.04, 32.9], [-0.28, 10.86, 32.91], [1.85, 7.92, 32.91], [0.19, 7.33, 32.85], [-7.12, 5.58, 32.85], [4.61, 4.61, 32.67], [-3.04, 2.41, 32.67], [6.98, 6.17, 32.54], [3.09, 6.73, 32.54], [-4.89, 6.74, 32.01], [-2.04, 6.17, 32.01], [-1.34, 7.92, 31.84], [2.91, 4.98, 31.84], [-5.59, 4.98, 31.84], [-1.34, 2.04, 31.84], [2.21, 9.11, 31.66], [-0.64, 9.68, 31.66], [-1.18, 3.81, 31.17], [2.75, 3.22, 31.12], [1.24, 5.36, 31.03], [0.36, 1.7, 31.06], [-2.86, 8.53, 30.74], [-4.08, 4.36, 30.79], [6.05, 4.94, 30.79], [3.95, 7.93, 30.75], [-2.43, 4.99, 30.78], [-4.51, 7.91, 30.71], [6.1, 7.27, 30.39], [3.89, 5.54, 30.21], [-6.4, 5.34, 30.16], [-0.44, 7.59, 30.2], [0.81, 3.53, 29.74], [0.81, 9.38, 29.8], [0.84, 0.6, 29.8], [0.81, 6.47, 29.75], [-0.48, 11.25, 29.44], [2.06, 7.57, 29.16], [-4.61, 7.41, 28.99], [-2.34, 5.76, 29.22], [-4.61, 5.08, 28.55], [-2.57, 7.98, 28.33], [3.91, 4.97, 28.51], [-2.42, 2.0, 28.76], [4.44, 8.44, 28.56], [5.63, 4.39, 28.43], [0.36, 5.4, 28.45], [1.27, 1.7, 28.52], [2.63, 3.84, 28.08], [-1.15, 3.14, 28.55], [-0.59, 9.18, 27.8], [2.22, 9.62, 27.56], [3.0, 7.95, 27.42], [-1.39, 5.14, 27.79], [2.9, 2.07, 27.32], [-1.15, 10.9, 27.82], [6.47, 6.62, 27.57], [3.59, 6.16, 27.22], [-5.65, 6.2, 26.85], [-1.28, 6.83, 26.92], [-3.08, 4.81, 27.08], [-4.09, 8.4, 26.36], [1.53, 7.41, 26.23], [0.15, 11.44, 26.64], [1.45, 4.92, 26.37], [-0.13, 1.94, 26.82], [-6.7, 4.94, 26.32], [0.02, 7.91, 26.82], [1.65, 2.64, 25.88], [-0.73, 4.23, 26.41], [4.29, 8.4, 25.79], [5.24, 6.41, 25.76], [-2.54, 3.67, 25.96], [-1.72, 2.15, 25.39]], "relaxed_positions_A": [[-4.25, 8.7, 6.92], [-4.25, 6.91, 7.41], [2.83, 3.79, 7.48], [4.25, 5.09, 7.83], [2.83, 3.54, 9.32], [-5.67, 7.63, 9.79], [4.25, 4.71, 9.76], [2.83, 5.85, 10.27], [4.25, 4.25, 11.61], [-4.25, 8.35, 12.12], [2.83, 5.41, 12.12], [-4.25, 6.56, 12.64], [2.83, 4.94, 13.96], [2.83, 3.15, 14.48], [-4.25, 6.09, 14.48], [-5.67, 7.24, 15.0], [4.25, 5.62, 16.32], [4.25, 3.83, 16.84], [-5.67, 6.77, 16.84], [-4.25, 7.92, 17.36], [-5.67, 6.3, 18.68], [2.83, 4.51, 19.2], [-4.25, 7.45, 19.2], [2.84, 2.72, 19.7], [-4.23, 7.0, 21.07], [4.19, 5.2, 21.41], [2.9, 2.31, 21.62], [4.29, 3.48, 21.96], [-5.55, 7.76, 23.55], [-5.79, 5.94, 23.93], [-4.2, 8.84, 24.61], [2.94, 4.27, 24.52], [-1.42, 8.7, 6.92], [-1.42, 6.91, 7.41], [-2.83, 9.67, 7.48], [7.08, 5.09, 7.83], [-2.84, 9.42, 9.32], [-2.83, 7.63, 9.79], [-1.42, 10.59, 9.76], [5.67, 5.85, 10.27], [-1.42, 10.14, 11.61], [-1.42, 8.35, 12.12], [5.67, 5.41, 12.12], [-1.42, 6.56, 12.64], [5.67, 4.94, 13.96], [-2.83, 9.03, 14.48], [-1.42, 6.09, 14.48], [-2.83, 7.24, 15.0], [7.09, 5.62, 16.32], [-1.42, 9.71, 16.84], [-2.83, 6.77, 16.84], [-1.42, 7.92, 17.36], [-2.83, 6.3, 18.68], [5.67, 4.51, 19.2], [-1.42, 7.45, 19.2], [-2.82, 8.61, 19.7], [-1.45, 7.0, 21.05], [7.17, 5.17, 21.42], [-2.87, 8.2, 21.59], [-1.4, 9.33, 22.11], [-2.86, 7.78, 23.61], [-2.85, 5.94, 23.86], [-1.49, 8.9, 23.91], [5.77, 4.24, 24.56], [1.42, 2.82, 6.92], [1.42, 1.03, 7.41], [-0.0, 3.79, 7.48], [1.42, 5.09, 7.83], [-0.0, 3.54, 9.32], [0.0, 1.75, 9.79], [1.42, 4.71, 9.76], [-0.0, 5.85, 10.27], [1.42, 4.25, 11.61], [1.42, 2.47, 12.12], [0.0, 5.41, 12.12], [-7.09, 6.56, 12.64], [0.0, 4.94, 13.96], [0.0, 3.15, 14.48], [-7.09, 6.09, 14.48], [0.0, 1.36, 15.0], [1.42, 5.62, 16.32], [1.42, 3.83, 16.84], [0.0, 0.89, 16.84], [1.42, 2.04, 17.36], [0.0, 0.42, 18.68], [0.0, 4.51, 19.2], [1.42, 1.57, 19.2], [0.01, 2.72, 19.71], [1.47, 1.09, 21.05], [1.44, 5.18, 21.52], [0.06, 2.23, 21.56], [1.49, 3.39, 22.05], [0.06, 1.72, 23.38], [0.01, 12.01, 24.54], [1.55, 2.99, 24.01], [0.12, 4.09, 24.14], [1.42, 8.7, 6.92], [1.42, 6.91, 7.41], [-0.0, 9.67, 7.48], [-7.09, 5.09, 7.83], [-0.0, 9.42, 9.32], [0.0, 7.63, 9.79], [1.42, 10.59, 9.76], [-0.0, 11.73, 10.27], [1.42, 10.14, 11.61], [1.42, 8.35, 12.12], [0.0, 11.29, 12.12], [1.42, 6.56, 12.64], [0.0, 10.82, 13.96], [0.0, 9.03, 14.48], [1.42, 6.09, 14.48], [0.0, 7.24, 15.0], [-7.09, 5.62, 16.32], [1.42, 9.71, 16.84], [0.0, 6.77, 16.84], [1.42, 7.92, 17.36], [0.0, 6.3, 18.68], [0.0, 10.4, 19.2], [1.42, 7.45, 19.2], [-0.0, 8.61, 19.72], [1.42, 6.99, 21.03], [-7.07, 5.2, 21.58], [-0.02, 8.12, 21.54], [1.35, 9.31, 22.14], [-0.03, 7.59, 23.3], [-0.01, 5.81, 23.65], [1.31, 8.72, 23.97], [-0.14, 9.14, 25.07], [4.25, 8.7, 6.92], [4.25, 6.91, 7.41], [2.83, 9.67, 7.48], [-4.25, 5.09, 7.83], [2.83, 9.42, 9.32], [2.84, 7.63, 9.79], [-4.25, 4.71, 9.76], [-5.67, 5.85, 10.27], [-4.25, 4.25, 11.61], [4.25, 8.35, 12.12], [-5.67, 5.41, 12.12], [4.25, 6.56, 12.64], [-5.67, 4.94, 13.96], [2.83, 9.03, 14.48], [4.25, 6.09, 14.48], [2.83, 7.24, 15.0], [-4.25, 5.62, 16.32], [-4.25, 3.83, 16.84], [2.83, 6.77, 16.84], [4.25, 7.92, 17.36], [2.83, 6.3, 18.68], [-5.67, 4.51, 19.2], [4.25, 7.45, 19.2], [2.82, 8.63, 19.72], [4.21, 7.01, 21.02], [-4.28, 5.23, 21.6], [2.8, 8.19, 21.56], [-4.32, 3.45, 22.1], [2.79, 7.74, 23.45], [2.9, 5.9, 23.72], [-4.28, 2.96, 23.95], [-6.14, 4.21, 24.67], [-1.42, 2.82, 6.92], [-1.42, 1.03, 7.41], [-2.83, 3.79, 7.48], [-1.42, 5.09, 7.83], [-2.84, 3.54, 9.32], [5.67, 7.63, 9.79], [-1.42, 4.71, 9.76], [-2.83, 5.85, 10.27], [-1.42, 4.25, 11.61], [-1.42, 2.47, 12.12], [-2.83, 5.41, 12.12], [7.09, 6.56, 12.64], [-2.83, 4.94, 13.96], [-2.83, 3.15, 14.48], [7.09, 6.09, 14.48], [5.67, 7.24, 15.0], [-1.42, 5.62, 16.32], [-1.42, 3.83, 16.84], [5.67, 6.77, 16.84], [-1.42, 2.04, 17.36], [5.67, 6.3, 18.68], [-2.83, 4.51, 19.2], [-1.42, 1.57, 19.2], [-2.85, 2.73, 19.71], [-1.4, 1.09, 21.01], [-1.44, 5.19, 21.51], [-2.86, 2.26, 21.53], [-1.41, 3.37, 21.99], [5.57, 7.6, 23.29], [5.7, 5.68, 23.28], [-1.31, 2.95, 23.79], [-2.82, 4.13, 24.23], [-6.62, 5.48, 46.84], [0.52, 3.54, 46.51], [-7.9, 6.28, 46.09], [-0.91, 1.09, 46.74], [-4.58, 7.42, 46.08], [-2.41, 5.72, 46.16], [-4.65, 5.17, 45.98], [-2.54, 7.86, 45.67], [4.12, 4.88, 45.44], [-2.26, 1.81, 45.77], [4.55, 8.16, 45.85], [5.72, 4.47, 45.76], [0.3, 5.24, 45.39], [1.18, 1.92, 45.34], [2.71, 3.91, 45.52], [-1.3, 3.25, 45.31], [-0.79, 9.1, 44.8], [2.57, 9.6, 44.76], [3.25, 7.99, 44.56], [-1.48, 5.05, 44.71], [2.92, 2.08, 44.66], [-1.47, 10.75, 44.52], [6.47, 6.67, 44.3], [3.63, 6.16, 44.41], [-5.43, 6.22, 43.94], [-1.56, 6.77, 43.88], [-3.05, 4.63, 43.77], [-3.91, 8.44, 43.8], [1.43, 7.39, 43.67], [0.29, 11.44, 44.26], [1.73, 5.07, 43.65], [-0.33, 2.17, 43.5], [-6.58, 4.91, 43.71], [-0.26, 7.94, 43.62], [1.92, 2.74, 43.08], [-0.38, 4.38, 43.05], [6.39, 4.6, 42.83], [3.83, 8.25, 42.84], [-3.5, 6.46, 42.54], [5.08, 6.46, 42.39], [5.03, 3.53, 42.43], [-3.41, 3.54, 42.47], [3.77, 4.65, 42.02], [-2.14, 2.43, 42.0], [-0.31, 8.52, 41.9], [1.84, 10.32, 41.98], [-0.26, 10.82, 41.39], [1.85, 7.92, 41.46], [-0.27, 5.0, 41.42], [1.86, 2.06, 41.46], [0.21, 1.38, 41.43], [1.39, 5.61, 41.39], [-3.89, 4.62, 41.19], [-3.04, 8.3, 41.19], [-1.52, 6.18, 41.06], [-5.41, 6.74, 41.06], [3.61, 6.74, 40.53], [6.46, 6.18, 40.53], [-1.34, 2.05, 40.36], [-5.59, 4.99, 40.36], [2.91, 4.99, 40.35], [-1.34, 7.93, 40.35], [2.21, 3.24, 40.18], [-0.64, 3.8, 40.18], [-1.16, 9.68, 39.65], [2.73, 9.12, 39.65], [-7.29, 5.36, 39.53], [0.36, 7.56, 39.53], [-2.87, 2.64, 39.35], [4.44, 4.39, 39.35], [-2.4, 4.99, 39.29], [-4.53, 7.93, 39.29], [6.1, 4.99, 39.28], [3.98, 7.93, 39.28], [-2.35, 7.34, 38.83], [-4.58, 5.58, 38.83], [2.08, 5.35, 38.66], [-0.51, 1.68, 38.66], [0.79, 9.4, 38.22], [0.78, 3.52, 38.22], [0.79, 6.46, 38.22], [0.79, 0.58, 38.22], [-0.51, 5.35, 37.79], [2.08, 1.68, 37.79], [3.92, 7.33, 37.62], [6.15, 5.58, 37.62], [3.97, 4.99, 37.16], [-2.4, 2.05, 37.16], [-4.53, 4.99, 37.17], [-2.41, 7.93, 37.17], [-4.07, 8.52, 37.1], [-2.87, 4.39, 37.1], [0.36, 11.24, 36.92], [1.21, 7.56, 36.92], [2.73, 9.68, 36.8], [-1.16, 9.11, 36.8], [-0.64, 3.23, 36.27], [2.21, 3.8, 36.27], [2.91, 2.05, 36.09], [7.16, 4.99, 36.09], [2.91, 7.93, 36.09], [-1.34, 4.99, 36.09], [-2.04, 6.74, 35.92], [-4.89, 6.17, 35.92], [3.09, 6.17, 35.39], [6.98, 6.74, 35.39], [5.47, 4.62, 35.26], [4.61, 8.29, 35.26], [1.39, 1.45, 35.08], [0.18, 5.58, 35.08], [-6.65, 4.99, 35.03], [-0.28, 7.93, 35.03], [1.84, 4.99, 35.02], [-0.27, 2.05, 35.02], [1.9, 8.52, 34.57], [-0.33, 10.27, 34.57], [-2.17, 4.62, 34.4], [-4.76, 8.29, 34.4], [5.04, 6.46, 33.96], [-3.46, 6.46, 33.96], [-3.47, 3.52, 33.96], [5.04, 3.52, 33.96], [-4.76, 4.62, 33.53], [-2.17, 8.29, 33.53], [-0.33, 2.64, 33.36], [1.9, 4.4, 33.36], [-0.28, 4.99, 32.9], [1.85, 2.05, 32.9], [-0.28, 10.87, 32.91], [1.85, 7.93, 32.91], [0.19, 7.33, 32.84], [-7.12, 5.58, 32.84], [4.61, 4.62, 32.66], [-3.04, 2.42, 32.66], [6.98, 6.18, 32.53], [3.09, 6.74, 32.53], [-4.89, 6.74, 32.01], [-2.04, 6.18, 32.01], [-1.34, 7.93, 31.83], [2.91, 4.99, 31.83], [-5.59, 4.99, 31.83], [-1.34, 2.05, 31.83], [2.21, 9.12, 31.66], [-0.64, 9.68, 31.66], [-1.18, 3.81, 31.17], [2.75, 3.23, 31.11], [1.24, 5.37, 31.02], [0.36, 1.7, 31.05], [-2.86, 8.53, 30.74], [-4.08, 4.37, 30.78], [6.05, 4.95, 30.79], [3.95, 7.93, 30.75], [-2.43, 5.0, 30.77], [-4.51, 7.91, 30.7], [6.1, 7.26, 30.39], [3.89, 5.53, 30.21], [-6.4, 5.35, 30.16], [-0.45, 7.59, 30.18], [0.8, 3.54, 29.75], [0.8, 9.38, 29.76], [0.85, 0.61, 29.79], [0.8, 6.48, 29.73], [-0.46, 11.28, 29.37], [2.08, 7.56, 29.19], [-4.59, 7.42, 28.98], [-2.33, 5.77, 29.21], [-4.6, 5.09, 28.54], [-2.5, 7.98, 28.37], [3.91, 4.95, 28.52], [-2.43, 1.98, 28.76], [4.43, 8.43, 28.53], [5.62, 4.4, 28.43], [0.35, 5.38, 28.45], [1.28, 1.7, 28.51], [2.62, 3.84, 28.07], [-1.16, 3.12, 28.56], [-0.58, 9.21, 27.8], [2.21, 9.63, 27.59], [2.93, 7.92, 27.48], [-1.39, 5.21, 27.74], [2.91, 2.08, 27.31], [-1.18, 10.89, 27.79], [6.49, 6.62, 27.54], [3.6, 6.15, 27.24], [-5.68, 6.2, 26.85], [-1.25, 6.88, 26.9], [-3.09, 4.85, 27.05], [-4.09, 8.39, 26.35], [1.53, 7.37, 26.3], [0.09, 11.42, 26.4], [1.44, 4.98, 26.38], [-0.15, 2.02, 26.86], [-6.68, 4.91, 26.31], [-0.06, 8.08, 26.54], [1.64, 2.64, 25.88], [-0.74, 4.23, 26.4], [4.29, 8.42, 25.75], [5.21, 6.41, 25.75], [-2.57, 3.68, 25.95], [-1.73, 2.15, 25.38]], "largest_force_eV_per_A": 0.056}, "notes_on_the_results": {"warnings": ["Y₃Al₅O₁₂'s bare levels, and so the dipole, are those of its partly filled plane, and may be far from a real surface's. So may the line-up, where the crystals hardly bond.", "The crystals have begun to react or mix, and the values include that. These atoms have lost at least half of their shortest bonds to their own crystal, and are bonded to the other: 1 Cu of CuAlO₂ (from O to O).", "Alone, the slab of Y₃Al₅O₁₂ has rearranged, moving an atom of O by 2.7 Å. Its bare levels are that slab's, and the work is measured against it.", "The joined cell is the search's own, and wasn't started again from the lower bare film, so it may not be the lowest. A lower one would have a higher work, and could have another line-up and dipole.", "The comparison with measurements had each search's own bare slabs and joined cell, so it doesn't test a work that is found this way."]}, "run_times": ["structure search with the learned potential PET-MAD and D3 (392 atoms): 1,561 s on 16 vCPUs (AMD EPYC).", "r²SCAN+rVV10 potentials and edges of a bulk crystal in our DFT code, 2 runs (4 to 80 atoms): 5 to 13 s each on 16 vCPUs (AMD EPYC).", "HSE06 band edges of a bulk crystal in our DFT code (4 atoms): 6 s on 16 vCPUs (AMD EPYC).", "HSE06 band edges of a bulk crystal in our DFT code (80 atoms): 28 s on 60 vCPUs (AMD EPYC).", "r²SCAN+rVV10 relaxation of a slab in our DFT code, 3 runs (192 to 392 atoms): 228 to 2,104 s each on 16 vCPUs (Intel Xeon).", "r²SCAN+rVV10 single point of a slab in our DFT code, 3 runs (192 to 392 atoms): 65 to 877 s each on 16 vCPUs (AMD EPYC, Intel Xeon).", "r²SCAN+rVV10 relaxation of the film that starts from the table's slab in our DFT code (200 atoms): 175 s on 16 vCPUs (Intel Xeon).", "r²SCAN+rVV10 single point of the film that starts from the table's slab in our DFT code (200 atoms): 59 s on 16 vCPUs (Intel Xeon).", "HSE06 band edges of CuAlO₂, at listed points and over the zone, in our DFT code (4 atoms): 10 s on 16 vCPUs (Intel Xeon).", "HSE06 band edges of Y₃Al₅O₁₂, at listed points and over the zone, in our DFT code (80 atoms): 61 s on 16 vCPUs (AMD EPYC)."]}